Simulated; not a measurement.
{"formula": "NiAlCr4S8", "space_group": "F-43m", "property": "magnetic ground state among collinear orders", "method": {"name": "r²SCAN", "program": "dft", "known_error": "On insulators without a U in our tests, it told rightly whether a magnet has a net moment or is an antiferromagnet in 124 of 135, missed measured ordered moments by 0.4 μB on average, and gave an order to 9 of 22 that really have none. Its competing phases and elements may have used one too. Put on one zero, their energies agreed within 0.13 meV per atom in nine of ten, but about one magnetic run in fifty ended in another state."}, "notes": ["The moments are spins alone, and a site's is that within a sphere whose radius is about 0.4 of its atom's shortest bond.", "A label such as S1 counts that element's sites, in the structure's order.", "r²SCAN's large moments can open a gap in a chalcogenide or pnictide of Fe, Co or Ni that is really a metal, as FeSe is, though a real gap may also be over twice as wide."], "caution": "Some of these results are doubtful; see the notes after them.", "values": {"magnetic_order": "antiferromagnetic", "kind_of_order_is_decided_in_this_method": true, "net_moment_μB_per_formula_unit": 0.0, "site_moments_μB": {"Ni": [0.88, -0.88], "Cr": [2.7, -2.7], "S1": [0.05, -0.05], "S2": [0.05, -0.05]}, "list_of_orders_from_another_structure_or_filling": [{"order": "the ground state's order (spins opposed in 2/3 of the Cr–Cr pairs at 3.40 Å, none at 3.60 Å, 2/3 of the Cr–Ni pairs at 4.10 Å and 2/3 of the Cr–Cr pairs at 6.07 Å)", "energy_meV_per_magnetic_atom": -55}, {"order": "spins opposed in none of the Cr–Cr pairs at 3.40 Å, 2/3 at 3.60 Å, half of the Cr–Ni pairs at 4.10 Å and 2/3 of the Cr–Cr pairs at 6.07 Å", "energy_meV_per_magnetic_atom": -40}, {"order": "spins opposed in 2/3 of the Cr–Cr pairs at 3.40 Å, 2/3 at 3.60 Å, half of the Cr–Ni pairs at 4.10 Å and 1/3 of the Cr–Cr pairs at 6.07 Å", "energy_meV_per_magnetic_atom": -29}, {"order": "Cr opposed to Ni (spins opposed in none of the Cr–Cr pairs at 3.40 Å, none at 3.60 Å, all of the Cr–Ni pairs at 4.10 Å and none of the Cr–Cr pairs at 6.07 Å)", "energy_meV_per_magnetic_atom": -24}, {"order": "parallel spins", "energy_meV_per_magnetic_atom": 0}]}, "structure": {"cell": {"a": 9.886}, "sites": [["Ni", "4a", 0, 0, 0], ["Al", "4c", 0.25, 0.25, 0.25], ["Cr", "16e", 0.6303, 0.6303, 0.6303], ["S", "16e", 0.3828, 0.3828, 0.3828], ["S", "16e", 0.8699, 0.8699, 0.8699]], "relaxed_in": "r²SCAN", "starting_structure": "a guess, made by putting other elements into another crystal's structure, and relaxing or resizing it with learned potentials"}, "ground_state": {"method": "r²SCAN", "program": "dft", "energy_above_hull_meV_per_atom": 0}, "notes_on_the_results": {"notes": ["By their coarse meshes of k-points, the list's energies can be several meV off.", "The runs in the list of orders had another structure, spin state or filling of the orbitals than the ground state, so their energies don't measure the coupling of its spins.", "Spins are opposed in 2/3 of the Cr–Cr pairs at 3.35 Å and in none at 3.64 Å. The spins form alternating (100) layers, 1.3 to 2.4 Å apart.", "This is the lowest state found from ten collinear starts. The list's distances and energies, per Ni or Cr atom, are from rougher runs with fewer k-points, on the structure to which parallel spins first relaxed. With the two compared states relaxed and with the full k-points, this state lies 50 meV per Ni or Cr atom below parallel spins. The list leaves out further states, from −25 up. In the list, the states at −24 and 0 are metals.", "Parallel spins gain 24 meV per Ni or Cr atom by a distortion that changes the crystal's symmetry, to which an opposed order led, and the comparison allows for that.", "In its magnetic order, a distortion strains the crystal by up to 1.9% and shifts atoms by up to 0.08 Å, which is averaged out in the structure that is given. Before that averaging, Cr has 6 S at 2.36 to 2.46 Å."]}}